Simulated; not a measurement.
{"formula": "FrGdSe4", "space_group": "P4/nbm", "property": "magnetic ground state among collinear orders", "method": {"name": "r²SCAN+rVV10", "program": "dft", "known_error": "On compounds whose moments are Gd's in our tests, it told rightly whether a magnet has a net moment or is an antiferromagnet in 74 of 88, and gave a net moment to 14 of the 68 antiferromagnets."}, "notes": ["The moments are spins alone, and a site's is that within a sphere whose radius is about 0.4 of its atom's shortest bond.", "The values with spin–orbit coupling rest on a further run, with no atom moved and the spins started along c. All the others leave it out.", "Nearly all the compounds of Fr from which the hull is built are copies of like elements' compounds, so a missing competing phase is likelier than usual."], "caution": "Some of these results are doubtful; see the notes after them.", "values": {"magnetic_order": "antiferromagnetic", "kind_of_order_is_decided_in_this_method": true, "net_moment_μB_per_formula_unit": 0.0, "site_moments_μB": {"Gd": [7.02, -7.02]}, "with_spin_orbit": {"sizes_of_spin_moments_μB": {"Gd": 6.99}}, "without_it_on_the_same_k_points": {"sizes_of_spin_moments_μB": {"Gd": 7.02}}, "list_of_orders": [{"order": "spins opposed in all of the Gd–Gd pairs at 4.46 Å, none at 6.31 Å and all at 9.10 Å", "energy_meV_per_magnetic_atom": -3.2}, {"order": "the ground state's order (spins opposed in all of the Gd–Gd pairs at 4.46 Å, none at 6.31 Å and none at 9.10 Å)", "energy_meV_per_magnetic_atom": -3.1}, {"order": "spins opposed in half of the Gd–Gd pairs at 4.46 Å, all at 6.31 Å and all at 9.10 Å", "energy_meV_per_magnetic_atom": -2.4}, {"order": "spins opposed in half of the Gd–Gd pairs at 4.46 Å, half at 6.31 Å and none at 9.10 Å", "energy_meV_per_magnetic_atom": -2.1}, {"order": "parallel spins", "energy_meV_per_magnetic_atom": 0}]}, "structure": {"origin_choice": 2, "cell": {"a": 6.307, "c": 9.097}, "sites": [["Fr", "2a", 0.25, 0.25, 0], ["Gd", "2b", 0.25, 0.25, 0.5], ["Se", "8m", 0.1155, 0.8845, 0.3111]], "relaxed_in": "r²SCAN+rVV10", "starting_structure": "a guess, made by putting other elements into another crystal's structure, with its cell estimated from like compounds, by learned potentials and a fit to DFT's volumes"}, "ground_state": {"method": "r²SCAN+rVV10", "program": "dft", "energy_above_hull_meV_per_atom": 0}, "notes_on_the_results": {"notes": ["By their coarse meshes of k-points, the list's energies can be several meV off.", "Spins are opposed in all of the Gd–Gd pairs at 4.46 Å and in none at 6.31 Å. The spins form alternating (100) layers, 3.2 Å apart.", "This is the lowest state found from eight collinear starts. The list's distances and energies, per Gd, are from rougher runs with fewer k-points, on the structure relaxed from parallel spins. With the full k-points, and relaxed only where that promised a gain, this state lies 3.1 meV per Gd below parallel spins. Relaxing this order promised next to no gain, so its structure is the one to which the parallel start relaxed. The list leaves out further states, from −2.1 up.", "At its size, the gap in r²SCAN+rVV10 is typically 20 to 40% too narrow, by our tests, and can be under half the real one."]}}